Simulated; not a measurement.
{"reaction": "TaH3Cp2 + HI → TaH2Cp2I + H2", "what": "Protolysis in the gas: the I of HI takes the place of H on Ta, and that leaves with its H.", "abbreviations": {"Cp": "cyclopentadienyl, C5H5"}, "about": "One reaction of two uncharged molecules in the gas. The first is a precursor for atomic layer or chemical vapour deposition, a fragment of one or the product of its earlier exchanges, and the other a co-reactant, etchant, by-product or radical that it may meet. Such reactions run where doses overlap, and are only analogues of those on a surface. The reaction was listed by rule, so the same pair may react faster in another way, and its molecules may never have been made. Each is taken as a monomer, though some, such as BH3 and many of Al's, dimerise. Formulas show which atoms are joined, and no multiple bonds.", "method": {"program": "PySCF 2.15.1, in Gaussian basis sets with density fitting. Elements beyond Kr have scalar-relativistic core potentials, and lighter ones no relativity.", "search": "The learned potential OrbMol-v2 searched each molecule's shapes, conformers and spins. It sought the path from random guesses with the bonds half made, and by drawing the free molecules together, and followed each saddle down on both sides. Isomers of one complex are taken to interconvert freely.", "structures": "The lowest few forms of each molecule and the lowest path's saddles were relaxed in ωB97X-D3(BJ), in def2-TZVP with def2-SVP on C and H. So were that path's intermediates, and the reactants' complex and the deepest one where the potential binds them by over 34 kJ/mol, in one whole spin. That functional also gave the harmonic vibrations (by finite differences), the dipoles, the Mayer bond orders and the Hirshfeld charges, whose free atoms are spherical, spin-restricted Hartree–Fock ones.", "energies": "Single points on those structures in def2-TZVPD, with no counterpoise correction. ωB97M-V is the main method, and each molecule has the spin that is lowest in it. Open shells are unrestricted, and so is a singlet saddle, pair's complex or molecule with a partly filled d shell, where ωB97X-D3(BJ) finds that lower. Those states were tested for stability only in that functional, from which the others start. The d⁰ molecules of Cr, Ru and Os were tested too, unless a doubt says otherwise, but are taken as open shells only where all four functionals prefer that by 8 kJ/mol or more, since exact exchange favours it. Other singlet molecules are restricted and untested. r²SCAN has no exact exchange, and usually puts barriers too low. Spin–orbit coupling is left out, but for the levels of free O, OH and halogen atoms, which are from separate first-order PBE0 runs in our DFT code.", "thermal_terms": "Ideal gases at 1 bar, of rigid rotors with unscaled harmonic vibrations, each in one conformer. The entropy of modes under about 100 cm⁻¹ is damped by Grimme's formula. All the methods share these terms.", "rates": "Transition-state theory from the free reactants over each saddle, with Eckart's tunnelling. That is in series with their meeting, as hard spheres 5 Å across, and with the products' parting, by detailed balance with such a meeting (or for a single product, with its falling apart at kT/h). They're forward rates, in the limit of high pressure, with any complex in a steady state. An error of 10 kJ/mol changes one eightfold at 300 °C. The shared entropies' error can be tenfold too, and isn't in the spread."}, "known_errors": ["Against measurements on small molecules, ωB97M-V missed three of our five marks. Its reaction enthalpies are off by 7 kJ/mol on average (8%) in 27 cases with no transition metal, which passed, and by 20 (24%) in 14 with one, which missed. Its 16 rates of abstraction are off threefold on average, which passed. Its 12 other rates are off twentyfold, and their changes between like cases by 106%, which missed. The worst are its only two of transition metals: Ti(NMe2)4 with NH3 is ten million times too slow, for no known reason, and Fe(CO)4 with H2, which changes spin, 20,000 times too fast. Its 20 activation energies are off by 7 kJ/mol (42%), which missed. In that order CCSD(T), which lacks that Ti case, is off by 6%, 16%, elevenfold, eightfold and 21%. Four more cases have no calculated rate. Nearly all the rates are of silanes and germanes, and none is of Mo, W, Ru, Rh or Ir, nor of an exchange between centres, a silylation, an addition to an oxo or a transfer of O.", "In 47 random cases with a rate, most of them small, a separate search from other random starts gave one over ten times higher in 1 (2%), by 300,000 times, and over ten times lower in 2.", "DFT refines only the potential's lowest saddle for a stage, unless that fails. "], "molecules": {"TaH3Cp2": {"spin": "singlet", "reacting_bonds": ["Ta–H 1.77 Å, order 0.92"], "charges_e": ["Ta +0.25"], "dipole_D": 2.84, "symmetry_number": 2}, "HI": {"spin": "singlet", "reacting_bonds": ["H–I 1.61 Å, order 0.99"], "dipole_D": 0.51, "symmetry_number": 1}, "TaH2Cp2I": {"spin": "singlet", "reacting_bonds": ["Ta–I 2.84 Å, order 0.88"], "charges_e": ["Ta +0.31"], "dipole_D": 6.86, "symmetry_number": 2}, "H2": {"spin": "singlet", "reacting_bonds": ["H–H 0.76 Å, order 1.00"], "dipole_D": 0.0, "symmetry_number": 2}}, "reaction_enthalpy_at_298_K_kJ_mol": {"ωB97M-V": -94.2, "PW6B95-D3(BJ)": -104.9, "PBE0-D3(BJ)": -98.9, "r²SCAN-D4": -95.4, "range": "10.7 kJ/mol, 11% of their mean size", "signs": "agree"}, "of_which_zero_point_kJ_mol": -1.6, "reaction_entropy_at_298_K_J_mol_K": -33.4, "ωB97M-V_reaction_free_energy_at_1_bar_kJ_mol": {"100 °C": -81.5, "200 °C": -77.9, "300 °C": -74.5, "400 °C": -71.1}, "paths": [{"whole_spin": "singlet", "tries": 208, "path": "The lowest found. A lower one may exist.", "stages": [{"imaginary_mode_cm-1": "482i", "enthalpy_over_the_free_reactants_at_298_K_kJ_mol": {"ωB97M-V": 45.6, "PW6B95-D3(BJ)": 33.3, "PBE0-D3(BJ)": 40.7, "r²SCAN-D4": 44.7, "range": "12.3 kJ/mol, 30% of their mean size", "signs": "agree"}, "of_which_zero_point_kJ_mol": 5.5, "entropy_at_298_K_J_mol_K": -127.3, "parting": ["Ta–H 2.63 Å, order 0.14", "H–I 2.69 Å, order 0.00"], "forming": ["Ta–I 3.59 Å, order 0.45", "H–H 0.77 Å, order 0.83"], "other_bonds_between_the_two": ["Ta–H 2.69 Å, order 0.14"], "charge_on_the_first_reactants_atoms_e": 0.54, "structure_Å": "Ta 0.00 0.00 0.00; C -1.33 1.96 -0.20; H -1.37 2.55 -1.11; C -2.19 0.88 0.13; H -3.00 0.49 -0.49; C -1.86 0.44 1.45; H -2.30 -0.40 2.00; C -0.80 1.24 1.92; H -0.29 1.09 2.87; C -0.44 2.16 0.89; H 0.34 2.92 0.95; C 0.01 -1.10 -2.10; H -0.02 -0.57 -3.05; C -1.11 -1.57 -1.37; H -2.16 -1.45 -1.65; C -0.63 -2.30 -0.24; H -1.22 -2.76 0.56; C 0.78 -2.27 -0.28; H 1.43 -2.69 0.49; C 1.19 -1.51 -1.40; H 2.21 -1.31 -1.72; H 1.46 0.87 -0.42; H 2.20 0.55 1.34; H 0.17 0.95 -1.41; I 0.39 -1.78 3.10; H 1.93 0.05 1.87"}], "lowest_complexes_found": [{"what": "the reactants' complex", "enthalpy_over_the_free_reactants_at_298_K_kJ_mol": {"ωB97M-V": -23.3, "PW6B95-D3(BJ)": -30.3, "PBE0-D3(BJ)": -36.1, "r²SCAN-D4": -34.5, "range": "12.8 kJ/mol, 41% of their mean size", "signs": "agree"}, "entropy_at_298_K_J_mol_K": -136.7, "parting": ["Ta–H 1.78 Å, order 0.77", "H–I 1.68 Å, order 0.79"], "forming": ["Ta–I 4.29 Å, order 0.10", "H–H 1.41 Å, order 0.12"], "charge_on_the_first_reactants_atoms_e": 0.1}]}], "rates": {"°C": [100, 200, 300, 400], "log10_rate_constant_cm3_per_molecule_and_s": {"ωB97M-V": [-19.4, -18.0, -17.0, -16.2], "PW6B95-D3(BJ)": [-17.7, -16.6, -15.8, -15.3], "PBE0-D3(BJ)": [-18.8, -17.4, -16.5, -15.8], "r²SCAN-D4": [-19.3, -17.9, -16.9, -16.2], "range": [1.7, 1.4, 1.2, 0.9]}, "ωB97M-V_log10_chance_per_collision": [-9.8, -8.4, -7.4, -6.7], "ωB97M-V_limited_at_300_°C_by": "a saddle", "ωB97M-V_tunnelling_factor_at_the_highest_saddle": [1.2, 1.1, 1.1, 1.0]}, "run_times": ["search over shapes, conformers and spins, with the learned potential OrbMol-v2, 4 runs (2 to 24 atoms): 7 to 188 s each on 4 vCPUs (AMD EPYC, Intel Xeon).", "ωB97X-D3(BJ) relaxations and vibrations, and single points in four functionals, in PySCF, 2 runs (24 atoms): 2,384 to 6,610 s each on 8 vCPUs (AMD EPYC).", "ωB97X-D3(BJ) relaxations and vibrations, and single points in four functionals, in PySCF, 2 runs (2 atoms): 8 to 11 s each on 4 vCPUs (AMD EPYC).", "search for a reaction's path, with the learned potential OrbMol-v2, 2 runs (26 atoms): 1,076 to 1,510 s each on 16 vCPUs (AMD EPYC, Intel Xeon).", "ωB97X-D3(BJ) saddle search and vibrations, and single points in four functionals, in PySCF (26 atoms): 1,949 s on 16 vCPUs (AMD EPYC).", "ωB97X-D3(BJ) relaxation of a complex, its vibrations, and single points in four functionals, in PySCF (26 atoms): 2,466 s on 16 vCPUs (AMD EPYC)."]}